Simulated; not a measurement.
{"film": "amorphous In–Zn oxide (In:Zn = 5:1)", "defect": "one added F", "series": "Added F atoms in amorphous In–Zn oxide (In:Zn = 5:1), from site to site", "method": "Plane-wave PAW DFT in our DFT code, at the one k-point (¼, ¼, ¼) and at the film's own fixed lattice. r²SCAN found the structures, with the middle of a smooth cutoff at 330 eV in the searches and then at 540 eV. HSE06, DD-PBE0 and HISS are single points at those structures, at 510 eV. DD-PBE0 has 1/ε∞ = 0.244 of exact exchange, by the film's calculated ε∞, and HISS is a double range-separated hybrid. An even number of electrons was relaxed without spin, and then tested for a lower magnetic state in r²SCAN, but not in the hybrids. \"HSE06, relaxed\" is no single point, but has each structure converged again in HSE06. At each charge DFT relaxed starting structures about the site. Where a first round of those gave a form of the wanted sort, with an even number of electrons, a learned potential proposed more. The lowest form of that sort was taken, which needn't be the lowest in the cell. Where hops were searched, it then settled, step by step, into any lower minimum that it reaches with its charge kept, either over less than 0.2 eV or, if that minimum is no hop away, by a way no higher than its lowest hop. The film wasn't annealed about it. Only the ion F⁻ was searched, between the film's atoms or in the place of an O that it pushes out. The first starts lay within about 3.5 Å of the chosen O, and were followed wherever they relaxed to. A hop moves the defect by over 1.5 Å, or changes which anions are bonded to each other. It keeps its charge all the way, and in r²SCAN has a barrier back of at least 0.15 eV. Ways on which the charge leaves for a band weren't aimed at, and don't count. A move of under 2.5 Å counts only if the ion both loses a metal and gains one. Changing places with an O was hardly searched. A hop may only cross the void that it's in, and leaving that can take several times as much, so the lowest doesn't show how mobile it is. A hop's barrier is r²SCAN's highest saddle over the start, with no zero-point energy or correction for images. Where it has several, those within 0.1 eV of that one were tested too, and some lower ones, as where its prefactor is large. Its rate adds the waiting time over any of them that lengthens the wait by a quarter or more in some method. An untested one may still be the slowest. A rate is along that one way, and counts no time in any minimum but the start. A hop's end may fall further. A single hop may be undone, so these aren't the activation energies of diffusion. Climbing-image nudged elastic bands (NEBs) ran towards the likeliest neighbouring minima. A saddle was sought at each hump, and any that converged was relaxed down both sides, until saddles, or NEBs with no hump, joined the two ends, or a few rounds had run. The lowest hops found are given, with each sort of end in turn. Rates are from harmonic transition-state theory with quantum modes and no thermal expansion, times Skodje and Truhlar's tunnelling factor for a parabolic barrier. A prefactor is one saddle's rate divided by exp(−barrier/kT), so it includes the zero-point energy, which the barrier leaves out. Every method's rate has r²SCAN's prefactor, in which any other mode within 15 cm⁻¹ of zero counts as 15. The modes are the whole cell's, at the lower cutoff. Structures and charges are r²SCAN's. A way that was still unjoined after a few rounds of NEBs was dropped, unless those put it under every joined hop, in which case more were run. In, Ga and Zn count as bonded to O, F or N within 2.65, 2.35 and 2.5 Å, and to Cl within 0.35 more. Two anions are bonded within 2.1 Å, or 2.3 with Cl. A metal's count of O leaves out an added O₂. Its bond to O is broken or made if it passes that length by 0.15 Å on both sides.", "film's_making": "The film is modelled by 7 cubic, periodic and stoichiometric cells of 174 atoms, with no surface and no hydrogen of their own. A learned potential cooled each from a melt, at 30 K/ps from 1,900 to 700 K, at no pressure. Most compositions were cooled more slowly, but those like this one then tend to crystallise. 1 more of this film's cells was dropped for beginning to crystallise. r²SCAN relaxed the cells to zero pressure, though a cube keeps a shear stress of about 1 GPa, and aged them: it put a vacancy (neutral, and +2) or a proton at each O, or a hydride beside each metal atom, relaxed, undid that and relaxed again, and kept any form that was over 0.04 eV lower with no O–O or metal–metal bond. A wider search can still find lower ones. A sputtered or ALD film isn't made so, and its structure may differ.", "known_errors": "At 14 sites of seven such defects in two compositions, r²SCAN's search was repeated with about twice the starts and paths. Two, of F and Cl in an O's place, found lower starts and hadn't ended. Of the others' 14 lowest barriers, eight stayed within 0.05 eV, and six fell, by 3 to 23%, so a lower hop is often missed. Converged again in cells four times as large, in r²SCAN at the lower cutoff, 13 barriers moved by 0.06 eV (root mean square; 4% of their mean), and one of them by about 20%. Another, which moves 26 atoms, didn't converge there. At the same structures, 94 r²SCAN barriers, none of them O₂'s, differed in VASP by 0.05 eV (root mean square; 4% of their mean), and the oxide ion's by 9%. Against the RPA at the same structures, 131 barriers of F, Cl, N₂ and the oxide ion differed by 8% in r²SCAN, 4% in HSE06, 5% in DD-PBE0 and 14% in HISS (root mean squares, over their mean of 1.3 eV). These defects' prefactors weren't tested, and nor was the harmonic approximation.", "lab_check": "We know of no measured barrier or rate that is surely this defect's, so these values are unchecked.", "cell": {"atoms": "In60 Zn12 O102", "side_Å": 13.3, "film's_density_g/cm³": 6.63}, "site": "cell 1, site 151, an O that was chosen at random, apart from its cell's others", "charges": [{"charge": "−1", "start": {"it_is": "a fluoride ion", "its_anions": [{"atom": "F", "its_metals_(and_how_many_O_each_has)": "In at 2.12 Å (5 O), In at 2.19 Å (6 O), In at 2.35 Å (5 O)", "Bader_charge_e": -0.8}]}, "search": "21 relaxations at neighbouring places, 31 NEBs and 15 saddles, some of which may be the same", "hops": [{"hop": "F moves to another place", "its_move_Å": 4.41, "its_metals": {"kept": "none", "lost": "In3", "gained": "InZn"}, "saddles_on_the_way": 1, "film's_change": {"furthest_move": "F by 4.41 Å", "move_over_0.5_Å": "1 F, 4 O, 1 Zn and 1 In", "bonds_broken": "3 In–O and 3 Zn–O", "bonds_made": "3 In–O and 1 Zn–O"}, "saddle": {"its_unstable_mode_moves_most": "F", "its_anions": [{"atom": "F", "its_metals_(and_how_many_O_each_has)": "Zn at 1.91 Å (3 O), Zn at 2.15 Å (4 O)", "Bader_charge_e": -0.8}], "atoms_within_3.5_Å_of_the_moving_F_xyz": "F 0.00 0.00 0.00; Zn -1.74 -0.79 0.06; Zn 1.58 1.46 -0.05; O 0.24 2.57 0.84; O -1.75 -0.88 -1.93; O 1.33 1.28 -2.06; In -0.74 0.85 -2.64; O 2.78 0.29 1.05; O 1.51 -1.93 -1.83; O -1.52 -2.52 0.85; In 2.19 -1.56 1.79", "imaginary_wavenumber_cm⁻¹": 89}, "end": {"it_is": "a fluoride ion", "its_anions": [{"atom": "F", "its_metals_(and_how_many_O_each_has)": "Zn at 2.00 Å (3 O), In at 2.19 Å (4 O)", "Bader_charge_e": -0.79}]}, "end_over_the_start_eV": {"r²SCAN": 1.65, "HSE06": 1.73, "DD-PBE0": 1.73, "HISS": 1.96}, "barrier_eV": {"r²SCAN": 2.02, "HSE06": 2.09, "DD-PBE0": 2.09, "HISS": 2.28, "HSE06, relaxed": 2.1}, "barrier's_range_across_methods": {"eV": 0.27, "percent_of_their_mean": 13}, "zero-point_change_eV": -0.03, "rates": {"100 °C": {"prefactor_THz": 17.0, "log10_of_the_rate_per_second": {"r²SCAN": -14.0, "HSE06": -15.0, "DD-PBE0": -15.0, "HISS": -17.6, "HSE06, relaxed": -15.2}, "range_in_decades": 3.6}, "250 °C": {"prefactor_THz": 16.0, "log10_of_the_rate_per_second": {"r²SCAN": -6.2, "HSE06": -6.9, "DD-PBE0": -6.9, "HISS": -8.8, "HSE06, relaxed": -7.1}, "range_in_decades": 2.6}, "400 °C": {"prefactor_THz": 16.0, "log10_of_the_rate_per_second": {"r²SCAN": -1.9, "HSE06": -2.4, "DD-PBE0": -2.4, "HISS": -3.9, "HSE06, relaxed": -2.6}, "range_in_decades": 2.0}}, "notes": ["At the end, relaxing in HSE06 led to another structure, with a move of 0.8 Å, so that has no value."]}, {"hop": "F moves to another place", "its_move_Å": 3.68, "its_metals": {"kept": "none", "lost": "In3", "gained": "In2"}, "saddles_on_the_way": 1, "film's_change": {"furthest_move": "F by 3.68 Å", "move_over_0.5_Å": "1 F, 3 O, 1 In and 1 Zn", "bonds_broken": "2 In–O and 2 Zn–O", "bonds_made": "3 In–O and 3 Zn–O"}, "saddle": {"its_unstable_mode_moves_most": "F", "its_anions": [{"atom": "F", "its_metals_(and_how_many_O_each_has)": "In at 2.17 Å (5 O), In at 2.31 Å (5 O)", "Bader_charge_e": -0.81}], "atoms_within_3.5_Å_of_the_moving_F_xyz": "F 0.00 0.00 0.00; In 0.04 1.58 1.49; In -1.37 1.18 -1.44; O -2.00 1.30 0.63; O 0.71 -0.35 2.34; O 0.22 -0.01 -2.49; O 1.02 -2.23 -0.83; In 0.76 -2.21 1.25; O -2.19 -1.02 -1.22; Zn 1.98 -0.80 -1.74; In -2.43 -0.90 0.93; O 0.86 2.62 -0.14; In -0.64 -1.97 -2.28; O 3.02 0.77 -1.03; O -1.46 -2.78 1.06", "imaginary_wavenumber_cm⁻¹": 47}, "end": {"it_is": "a fluoride ion", "its_anions": [{"atom": "F", "its_metals_(and_how_many_O_each_has)": "In at 2.10 Å (5 O), In at 2.17 Å (5 O)", "Bader_charge_e": -0.8}]}, "end_over_the_start_eV": {"r²SCAN": 1.41, "HSE06": 1.34, "DD-PBE0": 1.35, "HISS": 1.42}, "barrier_eV": {"r²SCAN": 2.02, "HSE06": 2.08, "DD-PBE0": 2.08, "HISS": 2.29, "HSE06, relaxed": 2.06}, "barrier's_range_across_methods": {"eV": 0.27, "percent_of_their_mean": 13}, "zero-point_change_eV": 0.0, "rates": {"100 °C": {"prefactor_THz": 1.2, "log10_of_the_rate_per_second": {"r²SCAN": -15.2, "HSE06": -16.0, "DD-PBE0": -16.0, "HISS": -18.9, "HSE06, relaxed": -15.8}, "range_in_decades": 3.7}, "250 °C": {"prefactor_THz": 1.2, "log10_of_the_rate_per_second": {"r²SCAN": -7.4, "HSE06": -8.0, "DD-PBE0": -7.9, "HISS": -10.0, "HSE06, relaxed": -7.8}, "range_in_decades": 2.6}, "400 °C": {"prefactor_THz": 1.2, "log10_of_the_rate_per_second": {"r²SCAN": -3.1, "HSE06": -3.5, "DD-PBE0": -3.5, "HISS": -5.1, "HSE06, relaxed": -3.4}, "range_in_decades": 2.0}}, "notes": ["At the end, relaxing in HSE06 led to another structure, with a move of 0.5 Å, so that has no value."]}], "barriers_of_the_other_hops_that_were_found,_in_r²SCAN_at_the_lower_cutoff_eV": [2.46, 2.58]}], "note_on_the_runs": "A run of rough relaxations has up to four, with the time of all and the steps of the longest.", "run_times": ["rough r²SCAN relaxations of a search, in our DFT code, 6 runs (175 atoms): 299 to 720 s each on 4 vCPUs (AMD EPYC, Intel Xeon).", "rough r²SCAN bands, with their saddles and descents, in our DFT code, 31 runs (175 atoms): 172 to 9,877 s each on 4 vCPUs (AMD EPYC, Intel Xeon).", "r²SCAN saddle search and single point, in our DFT code, 2 runs (175 atoms): 351 to 481 s each on 8 vCPUs (AMD EPYC, Intel Xeon).", "single points in HSE06, DD-PBE0, HISS, with the search for lower states, in our DFT code, 4 runs (175 atoms): 39 to 46 s each on one H100.", "HSE06 saddle search and single point, in our DFT code, 2 runs (175 atoms): 30 to 36 s each on one H100.", "r²SCAN relaxation and single point, in our DFT code, 2 runs (175 atoms): 428 to 471 s each on 8 vCPUs (Intel Xeon).", "HSE06 relaxation and single point, in our DFT code, 2 runs (175 atoms): 25 to 29 s each on one H100.", "the whole cell's rough r²SCAN force constants, by finite differences, in our DFT code, 3 runs (175 atoms): 218 to 277 s each on one H100."]}